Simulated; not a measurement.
{"material": "Pm-3m CuAu₃(111) on P6₃/mmc WS₂(0001)", "family": "metals on semiconductors and insulators", "design": {"substrate": "WS2", "film": "CuAu3", "fit": 1}, "method": "One abrupt interface between two stoichiometric slabs in vacuum, at 0 K, with the film strained to the substrate. Indices are on the axes of each space group's standard setting. Each crystal was relaxed beforehand in r²SCAN+rVV10 in VASP. The learned potential PET-MAD ranked its faces and endings, and with D3 chose the arrangement, and but for magnetic metals and some other magnets set the film's thinning and inner displacements and each slab's far face, which DFT holds as they are. r²SCAN+rVV10 in our DFT code (PAW, 480 eV, dipole correction) relaxed up to 6 Å on each side of the interface, and the same atoms of each slab alone, for up to three pairs of endings. The values are those of the pair with the highest work of separation less the cost of its two cuts, which is the potential's less what the bare slabs gain in DFT. Band edges are those of the unstrained bulk crystals in HSE06, plus any spin–orbit shift from r²SCAN in VASP, lined up by the atoms' potentials in each slab's middle, and followed to the interface along any field there.", "check_against_measurements": {"summary": "The barriers were compared with published measurements on 249 pairs, whatever face was measured and with a pair's two barriers related by its measured gap, and were 0.45 eV off for electrons and 0.53 for holes (root mean square), with the largest misses on wide gaps. Their differences between two substrates under one metal beat predicting none, though for electrons only narrowly without the gaps of over 5 eV, but those between two metals on one substrate didn't: they were 0.44 eV off against 0.38, though 70% of those measured at 0.2 eV or more had the right sign. The works were compared with those of 62 pairs, mostly from liquid drops on ceramics or glass and then raised by 28% (the median by which the solid metals' calculated surface energies exceed their liquids' measured surface tensions), and were 0.76 J/m² too high on average, most of all on nitrides, SiC and diamond, and their differences were worse than predicting none (1.04 against 0.54 J/m²). The dipole is unchecked. Where two metals' barriers were calculated to differ by 0.65 eV or more, the measured difference was typically a third of that, so a ranking of metals is the calculation's, and may not hold in real contacts. The 25 electron barriers that were calculated at 0.6 eV or less, with 1.5 eV or more for holes, were 0.5 eV too low on average. About a fifth of the library was added after this comparison: most of its magnets, ordered alloys and semimetals, every crystal of over 24 atoms, and those with Pr, Nd or a noble gas. Eleven electron barriers with those metals, seven of them Cr's, were then 0.77 eV off, or 0.43 without Cr on BN, which was 2.2 eV too low. Three more were stopped unfinished.", "properties": {"electron barrier": {"bar": "missed, with an error in a change of substrate of 0.63 eV, against a bar of 0.40 and 1.31 for predicting no change", "least_change_taken_as_resolved": "0.65 eV"}, "hole barrier": {"bar": "missed, with an error in a change of substrate of 0.80 eV, against a bar of 0.40 and 1.71 for predicting no change", "least_change_taken_as_resolved": "0.8 eV"}}, "failed": {"a barrier's change between two metals on one substrate": "an error of 0.44 eV, against a bar of 0.40 and 0.38 for predicting no change", "work of separation": "an error in a change of 1.04 J/m², against a bar of 0.45 and 0.54 for predicting no change"}}, "known_limit": "Against measurements of liquid metals on crystals with a gap, this method's works of separation did worse than predicting no change. They are those of ideal, clean faces, and can be many times the measured ones, above all on diamond, SiC and nitrides.", "warnings": ["Nothing tests how far the two crystals would react in time, or whether this interface could be grown. Other faces, endings or oxygen contents can give very different values."], "substrate": {"formula": "WS2", "space_group": "P6_3/mmc", "lattice_lengths_A": [3.167, 3.167, 12.419], "face": "(0001)", "cells_in_the_ending": 1, "outer_planes_before_relaxing": "S, W at 1.6 Å", "on_the_relaxed_bare_face": "each element's outermost atom lies at a depth of 0.0 Å for S and 1.6 Å for W", "hse06_gap_eV": 1.5, "r2scan_rvv10_gap_without_spin_orbit_coupling_eV": 1.11, "spin_orbit_coupling_included": true, "bare_ionisation_energy_eV": 5.46, "bare_electron_affinity_eV": 3.95}, "film": {"formula": "CuAu3", "space_group": "Pm-3m", "lattice_lengths_A": [3.999, 3.999, 3.999], "face": "(111)", "cells_in_the_ending": 1, "outer_planes_before_relaxing": "CuAu₃, CuAu₃ at 2.3 Å", "on_the_relaxed_bare_face": "each element's outermost atom lies at a depth of 0.0 Å for Au and 0.2 Å for Cu", "note": "The lattice lengths are the unstrained crystal's, and the bare levels the strained film's.", "bare_work_function_eV": 5.3}, "fit": "1 cell of CuAu₃(111) on 3 of WS₂(0001), with [1-10] along [1-100], in 26.1 Å² and 56 atoms; the film is strained by −3.0% and −3.0% in the plane and +3.6% along its normal", "values": {"electron_barrier_eV": 0.69, "hole_barrier_eV": 0.81, "work_of_separation_J_per_m2": 0.61, "shortest_distance_across_A": 2.85, "interface_dipole_eV": 0.66}, "standard_errors": {}, "definitions": {"electron_barrier_eV": "The substrate's conduction edge less the Fermi level.", "hole_barrier_eV": "The Fermi level less the substrate's valence edge.", "work_of_separation_J_per_m2": "The energy to part the interface into two relaxed slabs, with the film still strained.", "shortest_distance_across_A": "The shortest distance between an atom of the substrate and one of the film.", "interface_dipole_eV": "How far joining raises the film's levels against the substrate's, from where a common vacuum level puts them."}, "search": ["the learned potential PET-MAD, with D3's dispersion, relaxed 32 placings, and has a work of separation of 0.66 J/m² for this one", "WS₂ ends, before relaxing and in one cell of its face, in S, W at 1.6 Å", "CuAu₃ ends, before relaxing and in one cell of its face, in CuAu₃, CuAu₃ at 2.3 Å"], "other_endings": [], "bonding": "shortest distance across 2.85 Å (Cu–S, the film's atom first); contacts within 1.17 times their covalent radii and 0.7 Å of both atoms' shortest: none", "structure": {"cell_A": [[0.0, 5.486, 0.0], [-4.751, -2.743, 0.0], [0.0, 0.0, 48.0]], "symbols": "S W S S W S S W S S W S S W S S W S S W S S W S S W S S W S S W S S W S Cu Au Au Au Cu Au Au Au Cu Au Au Au Cu Au Au Au Cu Au Au Au", "substrate_atoms": 36, "positions_from_the_learned_potential_A": [[-1.58, 0.91, 6.89], [-3.17, 1.83, 8.45], [-1.58, 0.91, 10.01], [-3.17, 1.83, 13.06], [-1.58, 0.91, 14.62], [-3.17, 1.83, 16.19], [-1.58, 0.91, 19.27], [-3.17, 1.83, 20.83], [-1.58, 0.91, 22.4], [-3.16, 1.83, 25.45], [-1.58, 0.92, 27.02], [-3.16, 1.83, 28.57], [-3.17, 3.66, 6.89], [-0.0, 1.83, 8.45], [-3.17, 3.66, 10.01], [-4.75, -0.91, 13.06], [-3.17, -1.83, 14.62], [-4.75, -0.91, 16.19], [-3.17, -1.83, 19.27], [-4.75, -0.91, 20.83], [-3.17, -1.83, 22.4], [-4.75, -0.92, 25.45], [-3.17, -1.83, 27.02], [-4.75, -0.92, 28.6], [-4.75, 0.91, 6.89], [-1.58, 4.57, 8.45], [-4.75, 0.91, 10.01], [-1.58, 4.57, 13.06], [-0.0, 3.66, 14.62], [-1.58, 4.57, 16.19], [-0.0, 3.66, 19.27], [-1.58, 4.57, 20.83], [-0.0, 3.66, 22.4], [-1.58, 4.57, 25.45], [-4.75, 0.91, 27.02], [-1.58, 4.57, 28.58], [-3.08, 1.62, 40.88], [-0.7, 2.98, 41.11], [-0.71, 0.25, 41.11], [-3.1, -1.13, 41.11], [-4.67, -1.12, 38.65], [-2.29, 0.24, 38.62], [-2.29, 3.0, 38.62], [-4.68, 1.62, 38.62], [-1.5, 4.36, 36.23], [-3.88, 2.99, 36.23], [-3.88, 0.25, 36.23], [-1.5, 1.62, 36.23], [-3.09, 1.63, 33.83], [-0.71, 3.0, 33.85], [-0.72, 0.25, 33.86], [-3.09, -1.12, 33.85], [-4.67, -1.09, 31.47], [-2.3, 0.28, 31.45], [-2.3, 3.01, 31.44], [-4.66, 1.65, 31.45]], "relaxed_positions_A": [[-1.58, 0.91, 6.89], [-3.17, 1.83, 8.45], [-1.58, 0.91, 10.01], [-3.17, 1.83, 13.06], [-1.58, 0.91, 14.62], [-3.17, 1.83, 16.19], [-1.58, 0.91, 19.27], [-3.17, 1.83, 20.83], [-1.58, 0.91, 22.4], [-3.16, 1.83, 25.47], [-1.58, 0.91, 27.03], [-3.16, 1.83, 28.59], [-3.17, 3.66, 6.89], [-0.0, 1.83, 8.45], [-3.17, 3.66, 10.01], [-4.75, -0.91, 13.06], [-3.17, -1.83, 14.62], [-4.75, -0.91, 16.19], [-3.17, -1.83, 19.27], [-4.75, -0.91, 20.83], [-3.17, -1.83, 22.4], [-4.75, -0.92, 25.47], [-3.17, -1.83, 27.03], [-4.74, -0.92, 28.62], [-4.75, 0.91, 6.89], [-1.58, 4.57, 8.45], [-4.75, 0.91, 10.01], [-1.58, 4.57, 13.06], [0.0, 3.66, 14.62], [-1.58, 4.57, 16.19], [0.0, 3.66, 19.27], [-1.58, 4.57, 20.83], [0.0, 3.66, 22.4], [-1.58, 4.57, 25.47], [-4.75, 0.91, 27.03], [-1.58, 4.57, 28.59], [-3.09, 1.62, 40.87], [-0.71, 2.98, 41.1], [-0.71, 0.25, 41.1], [-3.1, -1.13, 41.1], [-4.68, -1.12, 38.63], [-2.3, 0.24, 38.61], [-2.3, 3.0, 38.61], [-4.68, 1.62, 38.61], [-1.51, 4.36, 36.22], [-3.89, 2.99, 36.22], [-3.89, 0.25, 36.22], [-1.51, 1.62, 36.22], [-3.1, 1.62, 33.85], [-0.72, 2.99, 33.86], [-0.73, 0.25, 33.87], [-3.1, -1.13, 33.85], [-4.67, -1.08, 31.47], [-2.31, 0.28, 31.47], [-2.28, 3.01, 31.45], [-4.65, 1.67, 31.48]], "largest_force_eV_per_A": 0.016}, "run_times": ["structure search with the learned potential PET-MAD and D3 (56 atoms): 108 s on 16 vCPUs (AMD EPYC).", "r²SCAN+rVV10 potentials and edges of a bulk crystal in our DFT code (6 atoms): 7 s on 16 vCPUs (AMD EPYC).", "HSE06 band edges of a bulk crystal in our DFT code (6 atoms): 10 s on 16 vCPUs (AMD EPYC).", "r²SCAN+rVV10 relaxation of a slab in our DFT code, 3 runs (20 to 56 atoms): 29 to 110 s each on 16 vCPUs (AMD EPYC).", "r²SCAN+rVV10 single point of a slab in our DFT code, 3 runs (20 to 56 atoms): 28 to 214 s each on 16 vCPUs (AMD EPYC, Intel Xeon)."]}